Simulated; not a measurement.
{"material": "P4/mmm K₂PtCl₄(201) on P2₁/c HfO₂(10-1)", "family": "junctions of semiconductors and insulators", "design": {"substrate": "HfO2", "film": "K2PtCl4", "fit": 1}, "method": "One abrupt interface between two stoichiometric slabs in vacuum, at 0 K, with the film strained to the substrate. Indices are on the axes of each space group's standard setting. Each crystal was relaxed beforehand in r²SCAN+rVV10 in VASP. The learned potential PET-MAD ranked its faces and endings, and with D3 chose the arrangement, and but for magnetic metals and some other magnets set the film's thinning and inner displacements and each slab's far face, which DFT holds as they are. r²SCAN+rVV10 in our DFT code (PAW, 480 eV, dipole correction) relaxed up to 6 Å on each side of the interface, and the same atoms of each slab alone, for up to three pairs of endings. The values are those of the pair with the highest work of separation less the cost of its two cuts, which is the potential's less what the bare slabs gain in DFT. Band edges are those of the unstrained bulk crystals in HSE06, plus any spin–orbit shift from r²SCAN in VASP, lined up by the atoms' potentials in each slab's middle, and followed to the interface along any field there.", "check_against_measurements": {"summary": "The valence offsets were compared with published measurements on 103 pairs, whatever face was measured, and the conduction offsets on 40, many of them derived from measured gaps. They were 0.91 and 0.93 eV off (root mean square). Half of the valence offsets were within 0.38 eV, but 19 missed by over 1 eV, and the worst by 3.9 eV. Sorted afterwards, those with a face that is said to be made neutral by a partly filled plane, or with a warning of a field, did no better than predicting no change, and those with a gap of over 6 eV were about 1.2 eV off. The work and the dipole are unchecked. About a fifth of the library was added after this comparison: most of its magnets, ordered alloys and semimetals, every crystal of over 24 atoms, and those with Pr, Nd or a noble gas.", "properties": {"valence offset": {"bar": "missed, with a mean error in a change of 0.92 eV, against a bar of 0.35 and 1.76 for predicting no change", "least_change_taken_as_resolved": "0.95 eV"}, "conduction offset": {"bar": "missed, with a mean error in a change of 0.70 eV, against a bar of 0.35 and 1.42 for predicting no change", "least_change_taken_as_resolved": "0.95 eV"}}}, "warnings": ["Nothing tests how far the two crystals would react in time, or whether this interface could be grown. Other faces, endings or oxygen contents can give very different values."], "caution": "Some of these results are doubtful; see the notes after them.", "substrate": {"formula": "HfO2", "space_group": "P2_1/c", "lattice_lengths_A": [5.093, 5.17, 5.267], "face": "(10-1)", "cells_in_the_ending": 1, "outer_planes_before_relaxing": "O, HfO at 0.7 Å, HfO at 1.1 Å, O₂ at 1.9 Å (the cut goes through a plane of O₂, and leaves it partly filled, with O)", "on_the_relaxed_bare_face": "each element's outermost atom lies at a depth of 0.0 Å for O and 1.0 Å for Hf", "hse06_gap_eV": 5.67, "r2scan_rvv10_gap_without_spin_orbit_coupling_eV": 4.57, "spin_orbit_coupling_included": true, "bare_ionisation_energy_eV": 7.58, "bare_electron_affinity_eV": 1.91}, "film": {"formula": "K2PtCl4", "space_group": "P4/mmm", "lattice_lengths_A": [6.973, 6.973, 4.049], "face": "(201)", "cells_in_the_ending": 1, "outer_planes_before_relaxing": "KCl₂, Pt at 1.3 Å, K₂Cl₄ at 2.6 Å (the cut goes through a plane of K₂Cl₄, and leaves it partly filled, with KCl₂)", "on_the_relaxed_bare_face": "each element's outermost atom lies at a depth of 0.0 Å for Cl, 0.2 Å for K and 1.4 Å for Pt", "note": "The lattice lengths are the unstrained crystal's, and the bare levels the strained film's.", "hse06_gap_eV": 3.07, "r2scan_rvv10_gap_without_spin_orbit_coupling_eV": 2.06, "spin_orbit_coupling_included": true, "bare_ionisation_energy_eV": 6.04, "bare_electron_affinity_eV": 2.97}, "fit": "1 cell of K₂PtCl₄(201) on 2 of HfO₂(10-1), with [010] along [101], in 69.3 Å² and 169 atoms; the film is strained by −3.2% and −3.9% in the plane and +2.5% along its normal", "values": {"valence_offset_eV": 0.89, "conduction_offset_eV": -1.7, "work_of_separation_J_per_m2": 0.58, "shortest_distance_across_A": 2.57, "interface_dipole_eV": -0.65, "alignment": "straddling (type I), with the lower conduction edge in K₂PtCl₄ and the higher valence edge in K₂PtCl₄"}, "standard_errors": {}, "definitions": {"valence_offset_eV": "The film's valence edge less the substrate's.", "conduction_offset_eV": "The film's conduction edge less the substrate's.", "work_of_separation_J_per_m2": "The energy to part the interface into two relaxed slabs, with the film still strained.", "shortest_distance_across_A": "The shortest distance between an atom of the substrate and one of the film.", "interface_dipole_eV": "How far joining raises the film's levels against the substrate's, from where a common vacuum level puts them."}, "search": ["the learned potential PET-MAD, with D3's dispersion, relaxed 32 placings, and has a work of separation of 0.62 J/m² for this one", "HfO₂ ends, before relaxing and in one cell of its face, in O, HfO at 0.7 Å, HfO at 1.1 Å, O₂ at 1.9 Å (the cut goes through a plane of O₂, and leaves it partly filled, with O)", "K₂PtCl₄ ends, before relaxing and in one cell of its face, in KCl₂, Pt at 1.3 Å, K₂Cl₄ at 2.6 Å (the cut goes through a plane of K₂Cl₄, and leaves it partly filled, with KCl₂)"], "other_endings": [], "bonding": "shortest distance across 2.57 Å (K–O, the film's atom first); contacts within 1.17 times their covalent radii and 0.7 Å of both atoms' shortest: K–O 5.8 per nm² at 2.57–2.90 Å, Cl–Hf 4.3 per nm² at 2.70–2.90 Å", "structure": {"cell_A": [[0.0, 6.701, 0.0], [-10.341, 0.0, 0.0], [0.0, 0.0, 53.76]], "symbols": "O Hf O O Hf O O Hf O O Hf O O Hf O O Hf O O Hf O O Hf O O Hf O O Hf O O Hf O O Hf O O Hf O O Hf O O Hf O O Hf O O Hf O O Hf O O Hf O O Hf O O Hf O O Hf O O Hf O O Hf O O Hf O O Hf O O Hf O O Hf O O Hf O O Hf O O Hf O O Hf O O Hf O O Hf O O Hf O O Hf O O Hf O O Hf O O Hf O O Hf O K Cl Cl Pt Cl Cl K K Cl Cl Pt Cl Cl K K Cl Cl Pt Cl Cl K K Cl Cl Pt Cl Cl K K Cl Cl Pt Cl Cl K K Cl Cl Pt Cl Cl K K Cl Cl Pt Cl Cl K", "substrate_atoms": 120, "positions_from_the_learned_potential_A": [[-0.41, 5.87, 6.95], [-0.17, 0.94, 7.89], [-1.22, 2.89, 7.86], [-3.94, 2.55, 8.07], [-5.08, 4.4, 8.27], [-4.2, 6.37, 8.91], [-1.67, 0.72, 9.12], [-2.43, 2.69, 9.56], [-1.32, 4.68, 9.76], [-3.84, 4.21, 10.1], [-2.79, 6.15, 10.31], [-3.46, 1.39, 10.84], [-0.88, 2.51, 11.03], [-0.22, 4.4, 11.68], [-1.24, 6.39, 11.83], [-3.92, 5.92, 12.1], [-4.96, 1.22, 12.2], [-4.32, 3.14, 12.87], [-1.74, 4.24, 13.03], [-2.37, 6.17, 13.66], [-1.33, 1.45, 13.8], [-3.84, 0.97, 14.07], [-2.8, 2.94, 14.21], [-3.43, 4.88, 14.84], [-0.85, 5.98, 15.0], [-0.21, 1.21, 15.64], [-1.25, 3.19, 15.78], [-3.92, 2.71, 16.04], [-4.96, 4.68, 16.18], [-4.32, 6.62, 16.82], [-1.74, 1.02, 16.98], [-2.37, 2.96, 17.61], [-1.33, 4.93, 17.75], [-3.84, 4.45, 18.02], [-2.8, 6.43, 18.16], [-3.43, 1.66, 18.79], [-0.85, 2.76, 18.95], [-0.21, 4.7, 19.59], [-1.25, 6.67, 19.73], [-3.92, 6.19, 19.99], [-4.96, 1.47, 20.13], [-4.32, 3.4, 20.76], [-1.74, 4.5, 20.93], [-2.37, 6.42, 21.6], [-1.32, 1.7, 21.71], [-3.83, 1.24, 21.96], [-2.8, 3.22, 22.11], [-3.46, 5.12, 22.74], [-0.86, 6.22, 22.96], [-0.2, 1.47, 23.52], [-1.25, 3.41, 23.71], [-3.9, 2.93, 23.97], [-5.02, 4.98, 24.17], [-4.23, 0.24, 24.71], [-1.63, 1.2, 24.89], [-2.52, 3.2, 25.48], [-1.34, 5.0, 25.78], [-3.82, 4.73, 25.79], [-2.77, 6.65, 26.01], [-2.88, 1.81, 26.9], [-5.58, 5.87, 6.95], [-5.34, 0.94, 7.89], [-6.39, 2.89, 7.86], [-9.11, 2.55, 8.07], [-10.25, 4.4, 8.27], [-9.37, 6.37, 8.91], [-6.84, 0.72, 9.12], [-7.6, 2.69, 9.56], [-6.49, 4.68, 9.76], [-9.01, 4.21, 10.1], [-7.96, 6.15, 10.31], [-8.63, 1.39, 10.84], [-6.05, 2.51, 11.03], [-5.39, 4.4, 11.68], [-6.41, 6.39, 11.83], [-9.09, 5.92, 12.1], [-10.13, 1.22, 12.2], [-9.49, 3.14, 12.87], [-6.91, 4.24, 13.03], [-7.54, 6.17, 13.66], [-6.5, 1.45, 13.8], [-9.01, 0.97, 14.07], [-7.97, 2.94, 14.21], [-8.6, 4.88, 14.84], [-6.02, 5.98, 15.0], [-5.38, 1.21, 15.64], [-6.42, 3.19, 15.78], [-9.09, 2.71, 16.04], [-10.13, 4.68, 16.18], [-9.49, 6.62, 16.82], [-6.91, 1.02, 16.98], [-7.54, 2.96, 17.61], [-6.5, 4.93, 17.75], [-9.01, 4.45, 18.02], [-7.97, 6.43, 18.16], [-8.6, 1.66, 18.79], [-6.02, 2.76, 18.95], [-5.38, 4.7, 19.59], [-6.42, 6.67, 19.73], [-9.09, 6.19, 19.99], [-10.13, 1.47, 20.13], [-9.49, 3.4, 20.76], [-6.91, 4.5, 20.93], [-7.55, 6.43, 21.58], [-6.51, 1.73, 21.7], [-9.0, 1.25, 21.97], [-7.97, 3.23, 22.13], [-8.63, 5.13, 22.76], [-6.03, 6.29, 22.92], [-5.39, 1.49, 23.52], [-6.41, 3.43, 23.68], [-9.05, 2.97, 24.03], [-10.15, 4.94, 24.24], [-9.41, 0.2, 24.7], [-6.73, 1.34, 25.04], [-7.58, 3.3, 25.56], [-6.58, 5.26, 25.5], [-8.98, 4.74, 25.96], [-7.95, 0.05, 26.02], [-8.43, 1.92, 26.79], [-5.15, 3.61, 46.54], [-2.74, 5.37, 46.81], [-2.73, 1.87, 46.8], [-3.66, 0.27, 45.44], [-4.58, 1.89, 44.07], [-4.58, 5.34, 44.07], [-1.9, 3.61, 44.21], [-7.18, 0.26, 43.7], [-9.67, 5.33, 43.99], [-9.67, 1.91, 43.99], [-0.37, 0.27, 42.72], [-1.44, 1.89, 41.45], [-1.44, 5.36, 41.45], [-9.27, 3.63, 41.31], [-4.04, 0.27, 41.27], [-6.67, 5.33, 41.14], [-6.68, 1.9, 41.16], [-7.74, 0.27, 39.91], [-8.82, 1.9, 38.67], [-8.78, 5.36, 38.63], [-6.26, 3.62, 38.56], [-1.08, 0.27, 38.56], [-3.69, 5.35, 38.46], [-3.73, 1.88, 38.49], [-4.77, 0.27, 37.21], [-5.85, 1.9, 35.96], [-5.81, 5.36, 35.92], [-3.29, 3.62, 35.85], [-8.45, 0.27, 35.86], [-0.72, 5.35, 35.75], [-0.76, 1.88, 35.78], [-1.8, 0.27, 34.5], [-2.88, 1.93, 33.28], [-2.8, 5.36, 33.16], [-0.21, 3.59, 33.19], [-5.41, 0.2, 33.23], [-7.97, 5.24, 32.95], [-7.97, 1.79, 33.07], [-9.06, 0.2, 31.78], [-10.01, 1.92, 30.53], [-10.27, 5.32, 30.59], [-7.24, 3.26, 30.41], [-2.31, 0.59, 30.62], [-3.12, 5.38, 28.52], [-5.24, 0.78, 30.0], [-5.45, 5.61, 28.63], [-7.71, 6.02, 28.57], [-5.82, 3.5, 27.71], [-10.26, 3.59, 27.94]], "relaxed_positions_A": [[-0.41, 5.87, 6.95], [-0.17, 0.94, 7.89], [-1.22, 2.89, 7.86], [-3.94, 2.55, 8.07], [-5.08, 4.4, 8.27], [-4.2, 6.37, 8.91], [-1.67, 0.72, 9.12], [-2.43, 2.69, 9.56], [-1.32, 4.68, 9.76], [-3.84, 4.21, 10.1], [-2.79, 6.15, 10.31], [-3.46, 1.39, 10.84], [-0.88, 2.51, 11.03], [-0.22, 4.4, 11.68], [-1.24, 6.39, 11.83], [-3.92, 5.92, 12.1], [-4.96, 1.22, 12.2], [-4.32, 3.14, 12.87], [-1.74, 4.24, 13.03], [-2.37, 6.17, 13.66], [-1.33, 1.45, 13.8], [-3.84, 0.97, 14.07], [-2.8, 2.94, 14.21], [-3.43, 4.88, 14.84], [-0.85, 5.98, 15.0], [-0.21, 1.21, 15.64], [-1.25, 3.19, 15.78], [-3.92, 2.71, 16.04], [-4.96, 4.68, 16.18], [-4.32, 6.62, 16.82], [-1.74, 1.02, 16.98], [-2.37, 2.96, 17.61], [-1.33, 4.93, 17.75], [-3.84, 4.45, 18.02], [-2.8, 6.43, 18.16], [-3.43, 1.66, 18.79], [-0.85, 2.76, 18.95], [-0.21, 4.7, 19.59], [-1.25, 6.67, 19.73], [-3.92, 6.19, 19.99], [-4.96, 1.47, 20.13], [-4.32, 3.4, 20.76], [-1.74, 4.5, 20.93], [-2.37, 6.43, 21.59], [-1.33, 1.72, 21.7], [-3.83, 1.25, 21.97], [-2.8, 3.23, 22.09], [-3.44, 5.14, 22.76], [-0.82, 6.23, 22.92], [-0.19, 1.48, 23.5], [-1.23, 3.43, 23.7], [-3.9, 2.95, 23.97], [-5.01, 4.99, 24.17], [-4.27, 0.27, 24.76], [-1.69, 1.21, 24.81], [-2.49, 3.24, 25.44], [-1.33, 5.05, 25.76], [-3.79, 4.75, 25.8], [-2.75, 6.66, 25.98], [-2.75, 1.87, 26.92], [-5.58, 5.87, 6.95], [-5.34, 0.94, 7.89], [-6.39, 2.89, 7.86], [-9.11, 2.55, 8.07], [-10.25, 4.4, 8.27], [-9.37, 6.37, 8.91], [-6.84, 0.72, 9.12], [-7.6, 2.69, 9.56], [-6.49, 4.68, 9.76], [-9.01, 4.21, 10.1], [-7.96, 6.15, 10.31], [-8.63, 1.39, 10.84], [-6.05, 2.51, 11.03], [-5.39, 4.4, 11.68], [-6.41, 6.39, 11.83], [-9.09, 5.92, 12.1], [-10.13, 1.22, 12.2], [-9.49, 3.14, 12.87], [-6.91, 4.24, 13.03], [-7.54, 6.17, 13.66], [-6.5, 1.45, 13.8], [-9.01, 0.97, 14.07], [-7.97, 2.94, 14.21], [-8.6, 4.88, 14.84], [-6.02, 5.98, 15.0], [-5.38, 1.21, 15.64], [-6.42, 3.19, 15.78], [-9.09, 2.71, 16.04], [-10.13, 4.68, 16.18], [-9.49, 6.62, 16.82], [-6.91, 1.02, 16.98], [-7.54, 2.96, 17.61], [-6.5, 4.93, 17.75], [-9.01, 4.45, 18.02], [-7.97, 6.43, 18.16], [-8.6, 1.66, 18.79], [-6.02, 2.76, 18.95], [-5.38, 4.7, 19.59], [-6.42, 6.67, 19.73], [-9.09, 6.19, 19.99], [-10.13, 1.47, 20.13], [-9.49, 3.4, 20.76], [-6.91, 4.5, 20.93], [-7.54, 6.43, 21.58], [-6.51, 1.73, 21.69], [-9.0, 1.24, 21.97], [-7.97, 3.24, 22.11], [-8.6, 5.14, 22.77], [-6.01, 6.29, 22.91], [-5.38, 1.5, 23.52], [-6.4, 3.43, 23.68], [-9.05, 2.97, 24.02], [-10.13, 4.95, 24.2], [-9.44, 0.22, 24.72], [-6.78, 1.33, 24.98], [-7.58, 3.29, 25.53], [-6.57, 5.25, 25.53], [-8.98, 4.74, 25.93], [-7.95, 0.05, 26.01], [-8.36, 1.92, 26.82], [-5.25, 3.39, 46.26], [-2.84, 5.14, 46.53], [-2.84, 1.64, 46.52], [-3.76, 0.04, 45.16], [-4.69, 1.67, 43.78], [-4.69, 5.11, 43.79], [-2.0, 3.39, 43.93], [-7.28, 0.03, 43.42], [-9.78, 5.11, 43.71], [-9.77, 1.68, 43.71], [-0.48, 0.04, 42.44], [-1.55, 1.66, 41.17], [-1.55, 5.13, 41.17], [-9.37, 3.4, 41.03], [-4.15, 0.04, 40.99], [-6.77, 5.11, 40.86], [-6.79, 1.68, 40.88], [-7.85, 0.04, 39.63], [-8.93, 1.67, 38.39], [-8.89, 5.14, 38.34], [-6.37, 3.39, 38.28], [-1.19, 0.04, 38.28], [-3.8, 5.12, 38.18], [-3.84, 1.65, 38.21], [-4.88, 0.04, 36.93], [-5.96, 1.67, 35.68], [-5.92, 5.14, 35.64], [-3.4, 3.39, 35.57], [-8.56, 0.04, 35.58], [-0.83, 5.12, 35.47], [-0.87, 1.65, 35.5], [-1.91, 0.04, 34.22], [-2.94, 1.67, 32.94], [-2.94, 5.11, 32.95], [-0.35, 3.39, 32.95], [-5.49, 0.02, 33.0], [-8.13, 5.11, 32.71], [-8.14, 1.63, 32.81], [-9.31, 0.04, 31.59], [-10.38, 1.68, 30.35], [-10.5, 5.15, 30.44], [-7.6, 3.06, 30.12], [-2.98, 2.21, 29.49], [-3.17, 5.64, 28.61], [-5.49, 0.77, 30.0], [-5.5, 5.61, 28.64], [-7.78, 5.85, 28.55], [-5.69, 3.47, 27.72], [-10.26, 3.59, 27.83]], "largest_force_eV_per_A": 0.048}, "notes_on_the_results": {"warnings": ["HfO₂'s bare levels, and so the dipole, are those of its partly filled plane, and may be far from a real surface's. So may the line-up, where the crystals hardly bond.", "K₂PtCl₄'s bare levels, and so the dipole, are those of its partly filled plane, and may be far from a real surface's. So may the line-up, where the crystals hardly bond.", "The joined cell has rearranged, moving an atom of K in K₂PtCl₄ by 3.2 Å, and another search could end elsewhere."]}, "run_times": ["structure search with the learned potential PET-MAD and D3 (169 atoms): 520 s on 16 vCPUs (AMD EPYC).", "r²SCAN+rVV10 potentials and edges of a bulk crystal in our DFT code, 2 runs (7 to 12 atoms): 5 to 13 s each on 16 vCPUs (AMD EPYC).", "HSE06 band edges of a bulk crystal in our DFT code, 2 runs (7 to 12 atoms): 9 to 10 s each on 16 vCPUs (AMD EPYC, Intel Xeon).", "r²SCAN+rVV10 relaxation of a slab in our DFT code, 3 runs (49 to 169 atoms): 51 to 2,340 s each on 16 vCPUs (AMD EPYC).", "r²SCAN+rVV10 single point of a slab in our DFT code, 3 runs (49 to 169 atoms): 42 to 239 s each on 16 vCPUs (AMD EPYC, Intel Xeon)."]}